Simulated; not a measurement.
{"material": "Cmc2₁ Zn₂PN₃(100) on P6₃/mmc WS₂(0001)", "family": "junctions of semiconductors and insulators", "design": {"substrate": "WS2", "film": "Zn2PN3", "fit": 1}, "method": "One abrupt interface between two stoichiometric slabs in vacuum, at 0 K, with the film strained to the substrate. Indices are on the axes of each space group's standard setting. Each crystal was relaxed beforehand in r²SCAN+rVV10 in VASP. The learned potential PET-MAD ranked its faces and endings, and with D3 chose the arrangement, and but for magnetic metals and some other magnets set the film's thinning and inner displacements and each slab's far face, which DFT holds as they are. r²SCAN+rVV10 in our DFT code (PAW, 480 eV, dipole correction) relaxed up to 6 Å on each side of the interface, and the same atoms of each slab alone, for up to three pairs of endings. The values are those of the pair with the highest work of separation less the cost of its two cuts, which is the potential's less what the bare slabs gain in DFT. Band edges are those of the unstrained bulk crystals in HSE06, plus any spin–orbit shift from r²SCAN in VASP, lined up by the atoms' potentials in each slab's middle, and followed to the interface along any field there.", "check_against_measurements": {"summary": "The valence offsets were compared with published measurements on 103 pairs, whatever face was measured, and the conduction offsets on 40, many of them derived from measured gaps. They were 0.91 and 0.93 eV off (root mean square). Half of the valence offsets were within 0.38 eV, but 19 missed by over 1 eV, and the worst by 3.9 eV. Sorted afterwards, those with a face that is said to be made neutral by a partly filled plane, or with a warning of a field, did no better than predicting no change, and those with a gap of over 6 eV were about 1.2 eV off. The work and the dipole are unchecked. About a fifth of the library was added after this comparison: most of its magnets, ordered alloys and semimetals, every crystal of over 24 atoms, and those with Pr, Nd or a noble gas.", "properties": {"valence offset": {"bar": "missed, with a mean error in a change of 0.92 eV, against a bar of 0.35 and 1.76 for predicting no change", "least_change_taken_as_resolved": "0.95 eV"}, "conduction offset": {"bar": "missed, with a mean error in a change of 0.70 eV, against a bar of 0.35 and 1.42 for predicting no change", "least_change_taken_as_resolved": "0.95 eV"}}}, "warnings": ["Nothing tests how far the two crystals would react in time, or whether this interface could be grown. Other faces, endings or oxygen contents can give very different values."], "substrate": {"formula": "WS2", "space_group": "P6_3/mmc", "lattice_lengths_A": [3.167, 3.167, 12.419], "face": "(0001)", "cells_in_the_ending": 1, "outer_planes_before_relaxing": "S, W at 1.6 Å", "on_the_relaxed_bare_face": "each element's outermost atom lies at a depth of 0.0 Å for S and 1.6 Å for W", "hse06_gap_eV": 1.5, "r2scan_rvv10_gap_without_spin_orbit_coupling_eV": 1.11, "spin_orbit_coupling_included": true, "bare_ionisation_energy_eV": 5.46, "bare_electron_affinity_eV": 3.95}, "film": {"formula": "Zn2PN3", "space_group": "Cmc2_1", "lattice_lengths_A": [9.309, 5.438, 4.92], "face": "(100)", "cells_in_the_ending": 1, "outer_planes_before_relaxing": "Zn₂N₂, P₂N₂ at 1.5 Å, Zn₂N₂ at 3.0 Å", "on_the_relaxed_bare_face": "each element's outermost atom lies at a depth of 0.0 Å for N, 0.1 Å for Zn and 1.4 Å for P", "note": "The lattice lengths are the unstrained crystal's, and the bare levels the strained film's.", "hse06_gap_eV": 4.21, "r2scan_rvv10_gap_without_spin_orbit_coupling_eV": 3.13, "spin_orbit_coupling_included": true, "bare_ionisation_energy_eV": 5.95, "bare_electron_affinity_eV": 1.74}, "fit": "2 cells of Zn₂PN₃(100) on 6 of WS₂(0001), with [010] along [1-100], in 52.1 Å² and 168 atoms; the film is strained by +0.9% and −3.4% in the plane and +1.0% along its normal", "values": {"valence_offset_eV": -0.12, "conduction_offset_eV": 2.59, "work_of_separation_J_per_m2": 0.43, "shortest_distance_across_A": 2.82, "interface_dipole_eV": 0.38, "alignment": "between types I and II, as the two valence edges are nearly level"}, "standard_errors": {}, "definitions": {"valence_offset_eV": "The film's valence edge less the substrate's.", "conduction_offset_eV": "The film's conduction edge less the substrate's.", "work_of_separation_J_per_m2": "The energy to part the interface into two relaxed slabs, with the film still strained.", "shortest_distance_across_A": "The shortest distance between an atom of the substrate and one of the film.", "interface_dipole_eV": "How far joining raises the film's levels against the substrate's, from where a common vacuum level puts them."}, "search": ["the learned potential PET-MAD, with D3's dispersion, relaxed 32 placings, and has a work of separation of 0.65 J/m² for this one", "WS₂ ends, before relaxing and in one cell of its face, in S, W at 1.6 Å", "Zn₂PN₃ ends, before relaxing and in one cell of its face, in Zn₂N₂, P₂N₂ at 1.5 Å, Zn₂N₂ at 3.0 Å"], "other_endings": [], "bonding": "shortest distance across 2.82 Å (Zn–S, the film's atom first); contacts within 1.17 times their covalent radii and 0.7 Å of both atoms' shortest: none", "structure": {"cell_A": [[0.0, 5.486, 0.0], [-9.502, 0.0, 0.0], [0.0, 0.0, 56.0]], "symbols": "S W S S W S S W S S W S S W S S W S S W S S W S S W S S W S S W S S W S S W S S W S S W S S W S S W S S W S S W S S W S S W S S W S S W S S W S Zn Zn N N P P N N N N Zn Zn Zn Zn N N P P N N N N Zn Zn Zn Zn N N P P N N N N Zn Zn Zn Zn N N P P N N N N Zn Zn Zn Zn N N P P N N N N Zn Zn Zn Zn N N P P N N N N Zn Zn Zn Zn N N P P N N N N Zn Zn Zn Zn N N P P N N N N Zn Zn", "substrate_atoms": 72, "positions_from_the_learned_potential_A": [[-4.75, 0.91, 7.34], [-6.34, 1.83, 8.9], [-4.75, 0.91, 10.46], [-6.33, 1.83, 13.51], [-4.75, 0.91, 15.08], [-6.33, 1.83, 16.64], [-4.75, 0.91, 19.72], [-6.33, 1.83, 21.28], [-4.75, 0.91, 22.85], [-6.37, 1.82, 25.9], [-4.74, 0.9, 27.4], [-6.26, 1.81, 29.03], [-6.33, 3.66, 7.34], [-7.92, 4.57, 8.9], [-6.33, 3.66, 10.46], [-7.92, 4.57, 13.51], [-6.33, 3.66, 15.08], [-7.92, 4.57, 16.64], [-6.33, 3.66, 19.72], [-7.92, 4.57, 21.28], [-6.33, 3.66, 22.85], [-7.93, 4.57, 25.96], [-6.32, 3.65, 27.47], [-7.88, 4.55, 29.09], [-1.58, 0.91, 7.34], [-3.17, 1.83, 8.9], [-1.58, 0.91, 10.46], [-3.17, 1.83, 13.51], [-1.58, 0.91, 15.08], [-3.17, 1.83, 16.64], [-1.58, 0.91, 19.72], [-3.17, 1.83, 21.28], [-1.58, 0.91, 22.85], [-3.14, 1.8, 25.84], [-1.59, 0.9, 27.46], [-3.19, 1.83, 28.96], [-3.17, 3.66, 7.34], [-4.75, 4.57, 8.9], [-3.17, 3.66, 10.46], [-4.75, 4.57, 13.51], [-3.17, 3.66, 15.08], [-4.75, 4.57, 16.64], [-3.17, 3.66, 19.72], [-4.75, 4.57, 21.28], [-3.17, 3.66, 22.85], [-4.77, 4.55, 25.85], [-3.16, 3.64, 27.4], [-4.71, 4.56, 28.96], [-7.92, 0.91, 7.34], [-0.0, 1.83, 8.9], [-7.92, 0.91, 10.46], [-0.0, 1.83, 13.51], [-7.92, 0.91, 15.08], [-0.0, 1.83, 16.64], [-7.92, 0.91, 19.72], [-0.0, 1.83, 21.28], [-7.92, 0.91, 22.85], [-9.47, 1.83, 25.95], [-7.91, 0.9, 27.53], [-0.04, 1.81, 29.08], [-9.5, 3.66, 7.34], [-1.58, 4.57, 8.9], [-9.5, 3.66, 10.46], [-1.58, 4.57, 13.51], [-0.0, 3.66, 15.08], [-1.58, 4.57, 16.64], [-0.0, 3.66, 19.72], [-1.58, 4.57, 21.28], [-0.0, 3.66, 22.85], [-1.54, 4.56, 25.89], [-0.0, 3.65, 27.53], [-1.65, 4.56, 29.03], [-0.88, 4.09, 48.59], [-3.25, 2.54, 48.6], [-2.77, 4.41, 48.66], [-0.4, 2.22, 48.66], [-0.77, 1.46, 47.3], [-3.15, 5.17, 47.3], [-2.45, 1.22, 47.27], [-0.08, 5.41, 47.27], [-0.39, 2.23, 45.92], [-2.76, 4.4, 45.92], [-3.16, 2.45, 45.69], [-0.79, 4.18, 45.69], [-0.78, 1.44, 44.14], [-3.15, 5.19, 44.14], [-2.75, 1.66, 43.91], [-0.38, 4.97, 43.91], [-0.78, 4.19, 42.57], [-3.15, 2.44, 42.57], [-2.46, 3.97, 42.57], [-0.08, 2.66, 42.57], [-0.38, 4.97, 41.22], [-2.75, 1.66, 41.22], [-3.15, 5.19, 41.01], [-0.78, 1.44, 41.01], [-0.78, 4.18, 39.42], [-3.15, 2.45, 39.42], [-2.75, 4.4, 39.22], [-0.38, 2.23, 39.21], [-0.78, 1.45, 37.87], [-3.15, 5.18, 37.87], [-2.46, 1.22, 37.87], [-0.08, 5.41, 37.87], [-0.39, 2.24, 36.53], [-2.76, 4.39, 36.53], [-3.16, 2.45, 36.3], [-0.78, 4.18, 36.3], [-0.79, 1.45, 34.72], [-3.16, 5.19, 34.74], [-2.78, 1.66, 34.53], [-0.38, 4.99, 34.54], [-0.75, 4.23, 33.15], [-3.11, 2.42, 33.13], [-2.44, 3.97, 33.17], [-0.07, 2.68, 33.19], [-0.38, 5.0, 31.82], [-2.67, 1.65, 31.82], [-3.19, 5.28, 31.79], [-0.73, 1.44, 31.63], [-5.63, 4.09, 48.59], [-8.01, 2.54, 48.6], [-7.53, 4.41, 48.66], [-5.15, 2.22, 48.66], [-5.52, 1.46, 47.3], [-7.9, 5.17, 47.3], [-7.21, 1.22, 47.27], [-4.83, 5.41, 47.27], [-5.14, 2.23, 45.92], [-7.51, 4.4, 45.92], [-7.91, 2.45, 45.69], [-5.54, 4.18, 45.69], [-5.53, 1.44, 44.14], [-7.9, 5.19, 44.14], [-7.51, 1.66, 43.91], [-5.13, 4.97, 43.91], [-5.53, 4.19, 42.57], [-7.9, 2.44, 42.57], [-7.21, 3.97, 42.57], [-4.83, 2.66, 42.57], [-5.13, 4.97, 41.22], [-7.5, 1.66, 41.22], [-7.9, 5.19, 41.01], [-5.53, 1.44, 41.01], [-5.53, 4.18, 39.42], [-7.9, 2.45, 39.42], [-7.51, 4.4, 39.22], [-5.13, 2.23, 39.21], [-5.53, 1.45, 37.87], [-7.9, 5.18, 37.87], [-7.21, 1.22, 37.87], [-4.83, 5.41, 37.87], [-5.14, 2.24, 36.53], [-7.51, 4.39, 36.52], [-7.91, 2.44, 36.3], [-5.54, 4.18, 36.3], [-5.51, 1.44, 34.71], [-7.9, 5.19, 34.72], [-7.49, 1.66, 34.54], [-5.14, 4.96, 34.53], [-5.51, 4.22, 33.14], [-7.9, 2.41, 33.16], [-7.19, 3.95, 33.13], [-4.81, 2.67, 33.11], [-5.12, 5.03, 31.83], [-7.58, 1.6, 31.82], [-7.95, 5.15, 31.63], [-5.66, 1.41, 31.69]], "relaxed_positions_A": [[-4.75, 0.91, 7.34], [-6.34, 1.83, 8.9], [-4.75, 0.91, 10.46], [-6.33, 1.83, 13.51], [-4.75, 0.91, 15.08], [-6.33, 1.83, 16.64], [-4.75, 0.91, 19.72], [-6.33, 1.83, 21.28], [-4.75, 0.91, 22.85], [-6.37, 1.81, 25.9], [-4.74, 0.89, 27.41], [-6.28, 1.81, 29.02], [-6.33, 3.66, 7.34], [-7.92, 4.57, 8.9], [-6.33, 3.66, 10.46], [-7.92, 4.57, 13.51], [-6.33, 3.66, 15.08], [-7.92, 4.57, 16.64], [-6.33, 3.66, 19.72], [-7.92, 4.57, 21.28], [-6.33, 3.66, 22.85], [-7.93, 4.56, 25.95], [-6.33, 3.64, 27.47], [-7.89, 4.55, 29.08], [-1.58, 0.91, 7.34], [-3.17, 1.83, 8.9], [-1.58, 0.91, 10.46], [-3.17, 1.83, 13.51], [-1.58, 0.91, 15.08], [-3.17, 1.83, 16.64], [-1.58, 0.91, 19.72], [-3.17, 1.83, 21.28], [-1.58, 0.91, 22.85], [-3.15, 1.8, 25.86], [-1.59, 0.89, 27.46], [-3.19, 1.82, 28.97], [-3.17, 3.66, 7.34], [-4.75, 4.57, 8.9], [-3.17, 3.66, 10.46], [-4.75, 4.57, 13.51], [-3.17, 3.66, 15.08], [-4.75, 4.57, 16.64], [-3.17, 3.66, 19.72], [-4.75, 4.57, 21.28], [-3.17, 3.66, 22.85], [-4.77, 4.54, 25.86], [-3.17, 3.63, 27.41], [-4.72, 4.55, 28.98], [-7.92, 0.91, 7.34], [-0.0, 1.83, 8.9], [-7.92, 0.91, 10.46], [0.0, 1.83, 13.51], [-7.92, 0.91, 15.08], [0.0, 1.83, 16.64], [-7.92, 0.91, 19.72], [0.0, 1.83, 21.28], [-7.92, 0.91, 22.85], [-9.49, 1.82, 25.95], [-7.92, 0.9, 27.52], [-0.03, 1.8, 29.08], [-9.5, 3.66, 7.34], [-1.58, 4.57, 8.9], [-9.5, 3.66, 10.46], [-1.58, 4.57, 13.51], [0.0, 3.66, 15.08], [-1.58, 4.57, 16.64], [0.0, 3.66, 19.72], [-1.58, 4.57, 21.28], [0.0, 3.66, 22.85], [-1.55, 4.55, 25.9], [-0.01, 3.64, 27.52], [-1.64, 4.55, 29.03], [-0.87, 4.11, 48.68], [-3.24, 2.55, 48.68], [-2.76, 4.43, 48.75], [-0.39, 2.24, 48.75], [-0.76, 1.48, 47.39], [-3.14, 5.18, 47.39], [-2.44, 1.24, 47.36], [-0.07, 5.43, 47.36], [-0.38, 2.25, 46.01], [-2.75, 4.42, 46.01], [-3.15, 2.47, 45.77], [-0.78, 4.2, 45.77], [-0.77, 1.45, 44.22], [-3.14, 5.21, 44.22], [-2.74, 1.67, 44.0], [-0.37, 4.99, 44.0], [-0.76, 4.21, 42.65], [-3.14, 2.45, 42.65], [-2.45, 3.98, 42.65], [-0.07, 2.68, 42.66], [-0.37, 4.99, 41.31], [-2.74, 1.67, 41.31], [-3.14, 5.21, 41.1], [-0.77, 1.45, 41.1], [-0.77, 4.2, 39.51], [-3.14, 2.47, 39.51], [-2.74, 4.42, 39.3], [-0.37, 2.25, 39.3], [-0.76, 1.47, 37.96], [-3.14, 5.2, 37.96], [-2.45, 1.24, 37.96], [-0.07, 5.42, 37.96], [-0.38, 2.25, 36.6], [-2.75, 4.41, 36.61], [-3.15, 2.47, 36.4], [-0.77, 4.2, 36.39], [-0.78, 1.46, 34.82], [-3.15, 5.21, 34.84], [-2.76, 1.68, 34.61], [-0.38, 5.0, 34.61], [-0.75, 4.23, 33.22], [-3.12, 2.45, 33.23], [-2.43, 3.98, 33.25], [-0.06, 2.69, 33.26], [-0.37, 4.99, 31.87], [-2.71, 1.67, 31.89], [-3.22, 5.29, 31.91], [-0.79, 1.41, 31.82], [-5.62, 4.11, 48.68], [-7.99, 2.55, 48.68], [-7.51, 4.43, 48.75], [-5.14, 2.24, 48.75], [-5.51, 1.48, 47.39], [-7.89, 5.18, 47.39], [-7.19, 1.24, 47.36], [-4.82, 5.43, 47.36], [-5.13, 2.25, 46.01], [-7.5, 4.42, 46.01], [-7.9, 2.47, 45.77], [-5.53, 4.2, 45.77], [-5.52, 1.45, 44.22], [-7.89, 5.21, 44.22], [-7.49, 1.67, 44.0], [-5.12, 4.99, 44.0], [-5.52, 4.21, 42.65], [-7.89, 2.45, 42.65], [-7.2, 3.98, 42.65], [-4.82, 2.68, 42.66], [-5.12, 4.99, 41.31], [-7.49, 1.67, 41.31], [-7.89, 5.21, 41.1], [-5.52, 1.45, 41.1], [-5.52, 4.2, 39.51], [-7.89, 2.47, 39.51], [-7.49, 4.42, 39.3], [-5.12, 2.25, 39.3], [-5.52, 1.47, 37.96], [-7.89, 5.2, 37.96], [-7.2, 1.24, 37.96], [-4.82, 5.42, 37.96], [-5.13, 2.25, 36.61], [-7.51, 4.41, 36.6], [-7.9, 2.46, 36.39], [-5.53, 4.2, 36.4], [-5.52, 1.45, 34.83], [-7.9, 5.21, 34.82], [-7.49, 1.68, 34.61], [-5.13, 4.98, 34.61], [-5.51, 4.22, 33.23], [-7.89, 2.44, 33.23], [-7.18, 3.97, 33.24], [-4.8, 2.69, 33.23], [-5.13, 5.01, 31.89], [-7.54, 1.66, 31.87], [-7.96, 5.23, 31.82], [-5.63, 1.41, 31.88]], "largest_force_eV_per_A": 0.053}, "run_times": ["structure search with the learned potential PET-MAD and D3 (168 atoms): 366 s on 16 vCPUs (AMD EPYC).", "r²SCAN+rVV10 potentials and edges of a bulk crystal in our DFT code, 2 runs (6 to 12 atoms): 5 to 7 s each on 16 vCPUs (AMD EPYC).", "HSE06 band edges of a bulk crystal in our DFT code, 2 runs (6 to 12 atoms): 9 to 10 s each on 16 vCPUs (AMD EPYC).", "r²SCAN+rVV10 relaxation of a slab in our DFT code, 3 runs (72 to 168 atoms): 66 to 759 s each on 16 vCPUs (AMD EPYC, Intel Xeon).", "r²SCAN+rVV10 single point of a slab in our DFT code, 3 runs (72 to 168 atoms): 29 to 112 s each on 16 vCPUs (AMD EPYC, Intel Xeon)."]}